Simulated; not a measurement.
{"formula": "La2Ru3Si5", "space_group": "Ibam", "property": "Bader charges", "method": {"name": "r²SCAN, with Bader's analysis of the density", "program": "our DFT code", "known_error": "In our tests on over 100 crystals, our DFT code's and VASP's mean charges of an element differed by 0.01 e in the median, and by about 0.3 e at most, in perchlorates, where our DFT code's match a calculation with all the electrons."}, "notes": ["Sites are numbered by element in the order of the structure's list, and are given only where an element's atoms differ by 0.05 e or more.", "A Bader charge is not an oxidation state: in a salt it's usually smaller, and in an alloy it also counts how the atoms share the space.", "Our own script averages the atoms' charges, and gives any maximum of the density on a bond between two like atoms of a non-metal or metalloid to those atoms.", "Electrons between the atoms, as in an electride, count as an atom's unless the density has a maximum there."], "values": {"mean_charges_e": {"La": 1.5, "Ru": -0.94, "Si": -0.04}, "charges_of_unlike_sites_e": {"Ru1": -0.77, "Ru2": -1.02, "Si1": 0.14, "Si2": -0.1, "Si3": -0.06}, "mean_basin_volumes_Å3": {"La": 19.6, "Ru": 19.3, "Si": 15.4}}, "structure": {"cell": {"a": 9.852, "b": 12.274, "c": 5.763}, "sites": [["La", "8j", 0.2316, 0.3666, 0], ["Ru", "4a", 0, 0, 0.25], ["Ru", "8j", 0.0951, 0.6442, 0], ["Si", "4b", 0.5, 0, 0.25], ["Si", "8g", 0, 0.2115, 0.25], ["Si", "8j", 0.1598, 0.0982, 0]], "relaxed_in": "r²SCAN", "starting_structure": "a guess, made by putting other elements into another crystal's structure, and relaxing or resizing it with learned potentials"}, "ground_state": {"method": "r²SCAN", "program": "our DFT code", "energy_above_hull_meV_per_atom": 39, "magnetic_order": "none"}, "notes_on_the_results": {"notes": ["The remaining notes are on the crystal's structure and ground state.", "The crystal lies 39 meV per atom above another structure of this formula, one built by analogy with a form of Sm₂Ru₃Si₅, in space group P4/mnc."]}, "run_times": {"this_property": ["Our DFT code, r²SCAN single point with Bader charges (20 atoms, 288 k-points): 24 s on 16 vCPUs (AMD EPYC)."]}}